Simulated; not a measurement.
{"formula": "MnCo3Ga2", "space_group": "P-3m1", "property": "magnetocrystalline anisotropy and orbital moments", "method": {"name": "r²SCAN with spin–orbit coupling, in the projected form, by second variation, summed by tetrahedra", "program": "dft", "known_error": "On 20 ferromagnetic metals in our tests, given their measured structures and orders, it had the measured easy direction for 16 and the anisotropy constant within a factor of two for 10, but another order can reverse its sign. r²SCAN has no unique form for spins that can tilt. On 60 random magnets with small cells, in the DFT code but with smearing, older PAW data and coarser k-meshes, the spin–orbit part in its multicollinear form, which we trust less, differed from the projected form's by a median of 21%, and had the other sign for 6. In the projected form, second variation came within 10% of self-consistent runs for 56 of the 58 of those that had both."}, "notes": ["The anisotropy is for 0 K, and includes the dipolar energy. We haven't tested the orbital moments against measurements.", "The remaining notes are on the crystal's structure and ground state.", "r²SCAN can give a metal moments that are too large, or that the real one lacks, and can choose the wrong order."], "structure": {"cell": {"a": 4.032, "c": 9.896}, "sites": [["Mn", "2d", "1/3", "2/3", 0.1651], ["Co", "2c", 0, 0, 0.2544], ["Co", "2d", "1/3", "2/3", 0.4201], ["Co", "2d", "1/3", "2/3", 0.9176], ["Ga", "1a", 0, 0, 0], ["Ga", "1b", 0, 0, 0.5], ["Ga", "2d", "1/3", "2/3", 0.6754]], "relaxed_in": "r²SCAN", "starting_structure": "a guess, made by putting other elements into another crystal's structure, and relaxing or resizing it with learned potentials"}, "values": {"anisotropy_constant_MJ_per_m3": -0.11, "anisotropy_energy_meV_per_magnetic_atom": -0.012, "easy_plane_at_right_angles_to": "c", "direction_is_clear_of_the_k_point_error": true, "orbital_moments_μB": {"spins along c": {"Mn": 0.015, "Co1": 0.02, "Co2": 0.037, "Co3": 0.025}, "spins along a": {"Mn": 0.018, "Co1": 0.019, "Co2": 0.027, "Co3": 0.023}}}, "ground_state": {"method": "r²SCAN", "program": "dft", "energy_above_hull_meV_per_atom": 0, "magnetic_order": "antiferromagnetic"}, "notes_on_the_results": {"notes": ["In the calculated order, spins are parallel out to 2.52 Å, and opposed in all of the Co2–Co2 pairs at 2.81 Å and in none of the Co3–Co3 pairs at 2.84 Å. An element's sites are numbered as they come in the structure. The real crystal's pattern can be another.", "Spin–orbit coupling is added to the collinear state by second variation. In r²SCAN the spin moments within atomic spheres are Mn ±3.14, Co1 ±0.93, Co2 ±0.74, Co3 ±1.04, Ga1 ±0.08, Ga3 ±0.04 μB. The magnetic atoms are taken to be those of Mn, Co1, Co2 and Co3.", "The spins lie in the plane at right angles to c. Along c they cost 0.0122 meV per magnetic atom more, so K = −0.113 MJ/m³, to within about 0.009 from the k-points and how they are summed.", "In meV per magnetic atom, the energy along a less that along c is made of +0.031 from spin–orbit coupling in second variation with smearing, −0.002 from removing the smearing and −0.042 from the dipolar fields between the atoms (without a sample's shape). Half the change in each element's spin–orbit energy is Mn +0.006, Co +0.024, Ga +0.001. That splits what two elements cause together equally between them, and would add up to the first part if second order were exact.", "Orbital moments are means over a site's atoms, projected on orthogonalised (Löwdin) atomic orbitals, in second variation, and positive where parallel to the atom's spin.", "The dipolar part is summed over the spin density of the run without spin–orbit coupling. It leaves out each atom's field on itself, taking an atom to be all the points that lie nearest to it.", "In its projected form, r²SCAN sees the spin density only along the direction that is being tested, so a tilt of the spins away from that direction has no exchange field.", "The finest k-mesh has 1,296 points. The directions' energies are summed on it by tetrahedra, which have no smearing but converge more slowly with the k-mesh. The density, the spin and orbital moments and the elements' shares have a Gaussian smearing of 0.1 eV. The PAW data and the cutoff, of 561 eV, are the defaults of the DFT code."]}, "run_times": {"this_property": ["r²SCAN single point (24 atoms, 162 k-points, spin-polarised): 35 s on 8 vCPUs (Intel Xeon).", "NumPy and SciPy, dipolar sum over the spin density: 10 s on 8 vCPUs (Intel Xeon).", "r²SCAN single point with force-theorem magnetic anisotropy, continued from the converged state, 2 runs (24 atoms, 162 k-points, spin-polarised): 2.4 min and 8.2 min (1,296-point k-mesh for the non-self-consistent bands) on 8 vCPUs (Intel Xeon).", "Together these used 90 vCPU-minutes."]}}